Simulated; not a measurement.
{"formula": "NiZr2Se4", "space_group": "Cm", "property": "plasma frequency and Fermi velocity", "method": {"name": "r²SCAN", "program": "The DFT code and BoltzTraP2 26.3.1", "known_error": "In our tests on 28 metals, its plasma frequencies missed the measured ones by 13% in the median and were mostly too high, most of all in the magnets Fe and FeSn, at 1.7 and 2.6 times the measured."}, "notes": ["BoltzTraP2 interpolated the bands from 952 irreducible k-points. The sums over the Fermi surface are at 300 K, without spin–orbit coupling. The plasma frequency is Drude's, unscreened. All electrons are taken to have one mean free path λ, which isn't calculated. Correlations that make electrons heavier are left out."], "caution": "Some of these results are doubtful; see the notes after them.", "values": {"plasma_frequency_eV": 0.36, "rms_fermi_velocity_1e5_m_per_s": 1.98, "resistivity_times_mean_free_path_1e-16_ohm_m2": 803, "lowest_plasma_frequency_eV": 0.26, "highest_plasma_frequency_eV": 0.41, "resistivity_times_mean_free_path_along_best_axis_1e-16_ohm_m2": 654, "resistivity_times_mean_free_path_along_worst_axis_1e-16_ohm_m2": null}, "structure": {"cell": {"a": 13.854, "b": 3.838, "c": 6.556, "beta": 118.19}, "sites": [["Ni", "2a", 0, 0, 0], ["Zr", "2a", 0.1734, 0, 0.4969], ["Zr", "2a", 0.6612, 0, 0.0016], ["Se", "2a", 0.039, 0, 0.6934], ["Se", "2a", 0.2972, 0, 0.2912], ["Se", "2a", 0.5348, 0, 0.2148], ["Se", "2a", 0.7986, 0, 0.7973]], "relaxed_in": "r²SCAN", "starting_structure": "a guess, made by putting other elements into another crystal's structure, and relaxing or resizing it with learned potentials"}, "ground_state": {"method": "r²SCAN", "program": "dft", "energy_above_hull_meV_per_atom": 27, "magnetic_order": "none"}, "notes_on_the_results": {"notes": ["The plasma frequency is 0.41 eV at 12° from c, 0.40 along b and 0.26 at 12° from the normal to the bc plane, with a root mean square of 0.36. On their own k-mesh, these sums have 0.029 states per eV and atom at the Fermi level.", "The resistivity times λ is 654 × 10⁻¹⁶ Ω m² at 8° from c, 724 along b and 1200 at 8° from the normal to the bc plane, with a harmonic mean of 803. A product of over 999 isn't given as a value, since it is only rough, and the k-mesh's noise can make it far too low.", "In this method it has few carriers, whose number rests on a slight overlap of the bands, so these figures are only rough.", "The remaining notes are on the crystal's structure and ground state.", "The ground state's bands, in r²SCAN, touch or overlap only slightly, and that functional can close a real gap."]}, "run_times": {"this_property": ["r²SCAN single point with band energies, 5 runs (7 atoms, 288 k-points): from 14 s (bands at 137 k-points) to 25 s (bands at 952 k-points) on 16 vCPUs (AMD EPYC), summing to 93 s.", "BoltzTraP2, band interpolation and Boltzmann transport, 3 runs (7 atoms, 5 bands): from 2 s (137 irreducible k-points) to 8 s (952 irreducible k-points) on 4 vCPUs (AMD EPYC), summing to 13 s.", "Together these used 26 vCPU-minutes."]}}